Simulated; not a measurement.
{"series": "Adsorption of CF2 on monoclinic HfO₂(001)", "what_changes": "how the surface is ended", "about": "These values are gathered from the members' own records, and the series may have further members that aren't given here. A pair of members is compared in the methods that have both. The methods disagree on it if two put it in opposite orders, each by more than any stated margin, and it's otherwise too close to tell if one is within that margin. Signs are counted likewise. A percentage is null where the mean size is within the margin. Agreement between methods doesn't show that they're right.", "quantities": [{"quantity": "adsorption energy, in eV", "methods_and_checks": ["Plane-wave PAW DFT, with one adsorbate in a periodic slab's cell. A learned potential proposed the poses, r²SCAN+rVV10 relaxed the best, and the other functionals took its lowest structure, which they relaxed again on metals and left as it was elsewhere, so another form may be lower in them. Each value is for the lowest structure found in which the adsorbate stays whole, counted from the clean slab and the free adsorbate, and is negative for binding. A member that reacted in every start, or in effect in its lowest structure, is missing. Reactions weren't searched for and no barrier was calculated, so a member with no remark on a lower product may be only metastable too. Members can also differ in their cell, as each one's coverage shows, and unlike surfaces in their slab's thickness and in how fully they're ended."], "members": [{"member": "fluorinated monoclinic HfO₂(001), with 7.6 bridging F per nm²", "note": "0.9 per nm²; C bonded to the surface's Hf at 2.21 Å; counted from a metastable form of the clean slab; the search also met a lower product of a reaction, at -2.90 eV in r²SCAN+rVV10; its class is unchecked against measurements", "r²SCAN+rVV10": -1.32, "rev-vdW-DF2": -1.06, "RPBE-D3": -0.74, "HSE06-D3": -1.28, "ωB97M-V": -1.11}, {"member": "aminated monoclinic HfO₂(001), with 3.8 bridging NH₂ and 3.8 bridging OH per nm²", "note": "0.9 per nm²; C bonded to the surface's Hf at 2.29 Å, with 1 Hf–N bond of the slab opened; counted from a metastable form of the clean slab; the search also met a lower product of a reaction, at -2.89 eV in r²SCAN+rVV10; its class is unchecked against measurements", "r²SCAN+rVV10": -1.5, "rev-vdW-DF2": -1.37, "RPBE-D3": -1.22, "HSE06-D3": -1.47, "ωB97M-V": -1.32}, {"member": "hydroxylated monoclinic HfO₂(001), with 7.6 bridging OH per nm²", "note": "0.9 per nm²; C bonded to the surface's Hf at 2.25 Å, hydrogen-bonded; the search also met a lower product of a reaction, at -2.98 eV in r²SCAN+rVV10; its class is unchecked against measurements", "r²SCAN+rVV10": -1.53, "rev-vdW-DF2": -1.31, "RPBE-D3": -0.92, "HSE06-D3": -1.5, "ωB97M-V": -1.32}], "agreement": {"margin": 0.05, "all methods": {"on_each_member's_sign": {"agree": 3, "disagree": 0}, "on_each_pair's_order": {"agree": 2, "disagree": 0, "too_close_to_tell": 1}}, "rev-vdW-DF2 against r²SCAN+rVV10": {"on_each_member's_sign": {"agree": 3, "disagree": 0}, "on_each_pair's_order": {"agree": 2, "disagree": 0, "too_close_to_tell": 1}, "mean_difference": 0.203, "mean_absolute_difference_as_percent_of_the_mean_size": 14.0, "mean_absolute_difference_in_changes_between_members_as_percent_of_their_mean_size": 61.9}, "RPBE-D3 against r²SCAN+rVV10": {"on_each_member's_sign": {"agree": 3, "disagree": 0}, "on_each_pair's_order": {"agree": 2, "disagree": 0, "too_close_to_tell": 1}, "mean_difference": 0.49, "mean_absolute_difference_as_percent_of_the_mean_size": 33.8, "mean_absolute_difference_in_changes_between_members_as_percent_of_their_mean_size": 157.1}, "HSE06-D3 against r²SCAN+rVV10": {"on_each_member's_sign": {"agree": 3, "disagree": 0}, "on_each_pair's_order": {"agree": 2, "disagree": 0, "too_close_to_tell": 1}, "mean_difference": 0.0333, "mean_absolute_difference_as_percent_of_the_mean_size": 2.3, "mean_absolute_difference_in_changes_between_members_as_percent_of_their_mean_size": 4.8}, "ωB97M-V against r²SCAN+rVV10": {"on_each_member's_sign": {"agree": 3, "disagree": 0}, "on_each_pair's_order": {"agree": 2, "disagree": 0, "too_close_to_tell": 1}, "mean_difference": 0.2, "mean_absolute_difference_as_percent_of_the_mean_size": 13.8, "mean_absolute_difference_in_changes_between_members_as_percent_of_their_mean_size": 14.3}}}]}